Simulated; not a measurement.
{"film": "amorphous In–Hf oxide (In:Hf = 5:1)", "defect": "an oxygen vacancy", "series": "Oxygen vacancies in amorphous In–Hf oxide (In:Hf = 5:1), from site to site", "method": "Plane-wave PAW DFT in our DFT code, at the one k-point (¼, ¼, ¼) and at the film's own fixed lattice. r²SCAN found the structures, with the middle of a smooth cutoff at 330 eV in the searches and then at 540 eV. HSE06, DD-PBE0 and HISS are single points at those structures, at 510 eV. DD-PBE0 has 1/ε∞ = 0.243 of exact exchange, by the film's calculated ε∞, and HISS is a double range-separated hybrid. An even number of electrons was relaxed without spin, and then tested for a lower magnetic state in r²SCAN, but in the hybrids only at saddles with a narrow gap. \"HSE06, relaxed\" is no single point, but has each structure converged again in HSE06. At each charge DFT relaxed starting structures about the site, and for a full shell that stayed there a learned potential proposed more. The lowest form at the site was taken, which needn't be the lowest in the cell. Where hops were searched, it then settled, step by step, into any lower minimum that it reaches with its electrons kept, either over less than 0.2 eV or, if that minimum is no hop away, by a way no higher than its lowest hop. Values are for the settled form unless they say otherwise. A vacancy lies at that O site of the perfect film which is left over when all O are matched to those by the least movement, so it can move while trapped electrons stay on some of the same metals. An ionised one often settles at another site, and its main level then includes that move. Annealing, which wasn't done, would let an ionised one find lower sites and the glass close up further about it, and so raise its levels. Where no other start held two electrons, some moved metals or an O by 1 to 3 Å to make room for them, and how fast such a form arises is unknown. A hop moves an O or H by over 1.5 Å to another site, or changes what an H is bonded to. It keeps any trapped electrons at every minimum and saddle on its way, and in r²SCAN has a barrier back of at least 0.15 eV. Its barrier is r²SCAN's highest saddle over the start, with no zero-point energy or correction for images. Where it has several, those within 0.1 eV of that one were tested too, and some lower ones, as where its prefactor is large. Its rate adds the waiting time over any of them that lengthens the wait by a quarter or more in some method. An untested one may still be the slowest. A rate is along that one way, and counts no time in any minimum but the start. A hop's end may fall further. A single hop may be undone, so these aren't the activation energies of diffusion. Climbing-image nudged elastic bands (NEBs) ran towards the likeliest neighbouring minima. A saddle was sought at each hump, and any that converged was relaxed down both sides, until saddles, or NEBs with no hump, joined the two ends, or a few rounds had run. The lowest hops found are given, with each sort of end in turn. Rates are from harmonic transition-state theory with quantum modes and no thermal expansion, times Skodje and Truhlar's tunnelling factor for a parabolic barrier. A prefactor is one saddle's rate divided by exp(−barrier/kT), so it includes the zero-point energy, which the barrier leaves out. Every method's rate has r²SCAN's prefactor, in which any other mode within 15 cm⁻¹ of zero counts as 15. The modes are the whole cell's, at the lower cutoff. Structures and charges are r²SCAN's. A metal counts as bonded to O and to H within 2.65 and 2.45 Å for In and 2.75 and 2.45 Å for Hf. A bond to O is broken or made if it passes that by 0.15 Å on both sides. Coordinates are in Å from the O, the vacant site, the H or the middle of two H.", "film's_making": "The film is modelled by 6 cubic and periodic cells of 155 atoms, with no surface and no hydrogen of their own. They're fully oxidised (In at +3, Hf at +4), so no cation dopes them, and they have no carriers. A learned potential cooled each from a melt, at 30 K/ps from 1,900 to 700 K, at no pressure. Its cations began mixed at random, and cells so small can't show whether they would separate. 5 more of this film's cells were dropped for beginning to crystallise. r²SCAN relaxed the cells to zero pressure, though a cube keeps a shear stress, mostly of 1 to 2 GPa, and aged them: it put a vacancy (neutral, and +2) or a proton at each O, or a hydride beside each metal atom, relaxed, undid that and relaxed again, and kept forms that were over 0.04 eV lower with no O–O or metal–metal bond. A wider search can still find lower ones. A sputtered or ALD film isn't made so, and its structure may differ.", "known_errors": "A random sample of defects was repeated, across some tens of amorphous oxides of In or Sn with various other cations. At the same structures, 55 r²SCAN barriers differed in VASP by 0.04 eV (root mean square; 5% of their mean). Against the RPA at the same structures, 227 barriers differed by 14% of their mean in r²SCAN, 8% in HSE06, 7% in DD-PBE0 and 18% in HISS (root mean squares). On average r²SCAN's were 7% lower, and HISS's 7% higher. The following tests are of the same methods in amorphous In–Ga–Zn oxides, and not in this film. At 34 sites r²SCAN's search was repeated with twice the effort and another seed. Of their 50 lowest barriers, 37 stayed within 0.05 eV. The rest moved by a median of 24%, and three several-fold, mostly as the defect began in another form. At the full cutoff and with opposite finite differences, 12 hops' r²SCAN prefactors moved by 0.08 of a decade (root mean square; 20%), but the harmonic approximation itself wasn't tested. Converged again in cells eight times as large, in r²SCAN at the lower cutoff, 61 barriers moved by 0.10 eV (root mean square; 12% of their mean), and most where the defect rearranges the film widely. Nine more had saddles whose filled level lay over r²SCAN's conduction edge or within 0.3 eV of it, and at least four of those ionised. Even with their electrons kept at the defect, the nine fell by 25% on average (17% in HSE06 at those structures), and two by over 75%. ", "lab_check": "Nothing that this method gives for defects in this film has been checked against measurements. Against six measured amorphous oxides with Sn or Mg, HSE06's gaps were on average 31% too narrow, and HISS's and DD-PBE0's 12 and 15% off (root mean squares). What follows is of the same method in oxides of In, Ga and Zn alone. We found no measured barrier or rate that is known to be this defect's, so these values are unchecked. Models of films' anneals and transistors' drift that were built on like calculations have missed their tests against measurements.", "cell": {"atoms": "In50 Hf10 O95", "side_Å": 12.74, "film's_density_g/cm³": 7.47}, "site": "cell 4, site 135 (In3), an O that was chosen at random, apart from its cell's others", "charges": [{"charge": "+2", "start": {"vacant_O_site_in_the_perfect_film": {"its_metals_(and_how_many_O_each_has)": "In at 2.10 Å (5 O), In at 2.12 Å (6 O), In at 2.15 Å (6 O)", "Bader_charge_e": -1.29, "electron's_potential_energy_over_the_mean_at_O_eV": 0.46}}, "search": "13 relaxations at neighbouring places, 18 NEBs and 18 saddles", "hops": [{"hop": "the vacancy moves", "saddles_on_the_way": 3, "at_the_highest": "a rearrangement on the way", "film's_change": {"furthest_move": "O by 1.65 Å", "move_over_0.5_Å": "11 O and 3 In", "bonds_broken": "5 In–O", "bonds_made": "10 In–O"}, "saddle": {"its_unstable_mode_moves_most": "O", "moving_O's_metals": "In at 2.04 Å (5 O), In at 2.18 Å (6 O), In at 2.30 Å (6 O)", "atoms_within_3.5_Å_of_the_moving_O_xyz": "O 0.00 0.00 0.00; In 1.45 -1.33 -0.51; In -1.74 0.79 -1.05; In 0.13 1.38 1.84; O -1.87 1.48 1.05; O 1.66 -0.09 2.29; O -0.13 1.54 -2.38; O -2.75 -0.90 -0.03; In 1.53 2.11 -1.29; In -1.55 -2.38 0.75; O 1.56 2.51 0.76; O -0.06 -3.00 -0.68; O 3.09 0.06 -0.49", "imaginary_wavenumber_cm⁻¹": 103}, "end": {"metals_about_the_emptied_site": "In3"}, "end_over_the_start_eV": {"r²SCAN": 0.05, "HSE06": 0.23, "DD-PBE0": 0.21, "HISS": 0.48, "HSE06, relaxed": 0.2}, "barrier_eV": {"r²SCAN": 0.22, "HSE06": 0.38, "DD-PBE0": 0.37, "HISS": 0.6, "HSE06, relaxed": 0.36}, "barrier's_range_across_methods": {"eV": 0.38, "percent_of_their_mean": 99}, "zero-point_change_eV": -0.08, "other_saddles_that_slow_it": [{"over_r²SCAN's_highest_eV": {"r²SCAN": -0.06, "HSE06": -0.16, "DD-PBE0": -0.15, "HISS": -0.28}, "imaginary_wavenumber_cm⁻¹": 43, "zero-point_change_eV": -0.03, "prefactor_THz": {"100 °C": 6.4, "250 °C": 5.8, "400 °C": 5.5}}, {"over_r²SCAN's_highest_eV": {"r²SCAN": -0.12, "HSE06": -0.27, "DD-PBE0": -0.26, "HISS": -0.45}, "imaginary_wavenumber_cm⁻¹": 52, "zero-point_change_eV": -0.01, "prefactor_THz": {"100 °C": 3.1, "250 °C": 3.0, "400 °C": 3.0}}], "rates": {"100 °C": {"prefactor_THz": 300.0, "log10_of_the_rate_per_second": {"r²SCAN": 10.5, "HSE06": 9.2, "DD-PBE0": 9.4, "HISS": 6.4, "HSE06, relaxed": 9.4}, "range_in_decades": 4.1}, "250 °C": {"prefactor_THz": 230.0, "log10_of_the_rate_per_second": {"r²SCAN": 11.0, "HSE06": 10.3, "DD-PBE0": 10.4, "HISS": 8.6, "HSE06, relaxed": 10.5}, "range_in_decades": 2.5}, "400 °C": {"prefactor_THz": 200.0, "log10_of_the_rate_per_second": {"r²SCAN": 11.3, "HSE06": 10.9, "DD-PBE0": 10.9, "HISS": 9.7, "HSE06, relaxed": 11.0}, "range_in_decades": 1.6}}, "notes": ["Its rates count the other saddles given too, while the barrier and the prefactor beside them are those of r²SCAN's highest alone. A height over it is from single points at both saddles, as the search left them, with spin tested only at a narrow gap. Relaxed HSE06 takes HSE06's."]}, {"hop": "the vacancy moves", "saddles_on_the_way": 1, "film's_change": {"furthest_move": "O by 2.99 Å", "move_over_0.5_Å": "3 O and 1 In", "bonds_broken": "5 In–O", "bonds_made": "4 In–O"}, "saddle": {"its_unstable_mode_moves_most": "O", "moving_O's_metals": "In at 2.07 Å (6 O), In at 2.10 Å (6 O)", "atoms_within_3.5_Å_of_the_moving_O_xyz": "O 0.00 0.00 0.00; In 1.67 -1.23 -0.01; In -1.56 1.30 -0.54; O 0.13 2.68 -0.41; O -1.57 0.07 -2.38; O 0.13 -2.86 0.04; O 1.71 -0.82 2.16; In 0.51 0.22 -2.90; In -0.12 -0.61 3.00; In 2.21 2.11 -0.40; In -1.85 -2.59 0.62; O 3.23 0.42 0.46; O 2.22 1.32 -2.33", "imaginary_wavenumber_cm⁻¹": 152}, "end": {"metals_about_the_emptied_site": "In4"}, "end_over_the_start_eV": {"r²SCAN": -0.08, "HSE06": -0.04, "DD-PBE0": -0.05, "HISS": 0.01, "HSE06, relaxed": -0.03}, "barrier_eV": {"r²SCAN": 0.62, "HSE06": 0.58, "DD-PBE0": 0.58, "HISS": 0.57, "HSE06, relaxed": 0.56}, "barrier's_range_across_methods": {"eV": 0.05, "percent_of_their_mean": 9}, "zero-point_change_eV": -0.02, "rates": {"100 °C": {"prefactor_THz": 19.0, "log10_of_the_rate_per_second": {"r²SCAN": 4.9, "HSE06": 5.5, "DD-PBE0": 5.5, "HISS": 5.6, "HSE06, relaxed": 5.6}, "range_in_decades": 0.7}, "250 °C": {"prefactor_THz": 20.0, "log10_of_the_rate_per_second": {"r²SCAN": 7.3, "HSE06": 7.8, "DD-PBE0": 7.7, "HISS": 7.8, "HSE06, relaxed": 7.8}, "range_in_decades": 0.5}, "400 °C": {"prefactor_THz": 20.0, "log10_of_the_rate_per_second": {"r²SCAN": 8.7, "HSE06": 9.0, "DD-PBE0": 9.0, "HISS": 9.0, "HSE06, relaxed": 9.1}, "range_in_decades": 0.4}}}, {"hop": "the vacancy moves", "saddles_on_the_way": 2, "film's_change": {"furthest_move": "O by 2.31 Å", "move_over_0.5_Å": "7 O and 1 In", "bonds_broken": "8 In–O", "bonds_made": "6 In–O"}, "saddle": {"its_unstable_mode_moves_most": "O", "moving_O's_metals": "In at 2.08 Å (6 O), In at 2.19 Å (5 O), In at 2.52 Å (6 O)", "atoms_within_3.5_Å_of_the_moving_O_xyz": "O 0.00 0.00 0.00; In 1.22 1.18 -1.20; In -0.73 1.33 1.58; In -2.12 -1.35 -0.27; O -2.01 -0.38 1.68; In 0.72 -2.62 0.11; O -0.58 -2.18 -1.53; O 0.53 2.79 0.73; O 0.99 -0.15 -2.92; O -0.42 2.49 -2.04; In -2.04 1.20 -2.28; O 1.08 -2.36 2.22; O -1.43 -2.98 0.93", "imaginary_wavenumber_cm⁻¹": 110}, "end": {"metals_about_the_emptied_site": "In4"}, "end_over_the_start_eV": {"r²SCAN": -0.17, "HSE06": -0.06, "DD-PBE0": -0.07, "HISS": 0.1, "HSE06, relaxed": -0.11}, "barrier_eV": {"r²SCAN": 0.72, "HSE06": 0.87, "DD-PBE0": 0.86, "HISS": 1.12, "HSE06, relaxed": 0.85}, "barrier's_range_across_methods": {"eV": 0.39, "percent_of_their_mean": 45}, "zero-point_change_eV": -0.07, "rates": {"100 °C": {"prefactor_THz": 680.0, "log10_of_the_rate_per_second": {"r²SCAN": 5.1, "HSE06": 3.1, "DD-PBE0": 3.2, "HISS": -0.3, "HSE06, relaxed": 3.3}, "range_in_decades": 5.3}, "250 °C": {"prefactor_THz": 550.0, "log10_of_the_rate_per_second": {"r²SCAN": 7.8, "HSE06": 6.3, "DD-PBE0": 6.4, "HISS": 4.0, "HSE06, relaxed": 6.5}, "range_in_decades": 3.8}, "400 °C": {"prefactor_THz": 500.0, "log10_of_the_rate_per_second": {"r²SCAN": 9.3, "HSE06": 8.2, "DD-PBE0": 8.2, "HISS": 6.3, "HSE06, relaxed": 8.3}, "range_in_decades": 3.0}}}]}, {"charge": "0", "start": {"vacant_O_site_in_the_perfect_film": {"its_metals_(and_how_many_O_each_has)": "In at 2.10 Å (5 O), In at 2.12 Å (6 O), In at 2.15 Å (6 O)", "Bader_charge_e": -1.29, "electron's_potential_energy_over_the_mean_at_O_eV": 0.46}, "trapped_electrons": {"of_the_highest_filled_level": "In with 4 O has 23% (and gains 0.72 e), In with 4 O has 11% (and gains 0.32 e)", "closest_of_those_metals": "In–In at 3.28 Å, against 3.89 in the perfect film"}}, "search": "14 relaxations at neighbouring places, 8 NEBs and 11 saddles", "ionising": "It can give electrons to the conduction band. In r²SCAN the lowest such way found has its top 0.10 eV over the start. That is only an upper bound, and has no rate, since the band lies well over its true edge at this k-point.", "hops": "None with a converged saddle and its electrons trapped all the way was found within about 3.5 eV, which doesn't show that there is none.", "notes": ["The search went on past any minimum in which its electrons stayed on the same two metals, or in the same lone pair of a Sn, Sb or Ge, and counted that as its own site."]}], "note_on_the_runs": "A run of rough relaxations has up to four, with the time of all and the steps of the longest.", "run_times": ["rough r²SCAN relaxations of a search, in our DFT code, 8 runs (154 atoms): 117 to 934 s each on 4 vCPUs (AMD EPYC, Intel Xeon).", "rough r²SCAN bands, with their saddles and descents, in our DFT code, 26 runs (154 atoms): 233 to 5,078 s each on 4 vCPUs (AMD EPYC, Intel Xeon).", "r²SCAN saddle search and single point, in our DFT code, 4 runs (154 atoms): 534 to 555 s each on 8 vCPUs (Intel Xeon).", "single points in HSE06, DD-PBE0, HISS, with the search for lower states, in our DFT code, 6 runs (154 atoms): 1,700 to 2,794 s each on 16 vCPUs (Intel Xeon).", "HSE06 saddle search and single point, in our DFT code, 3 runs (154 atoms): 964 to 1,714 s each on 16 vCPUs (AMD EPYC, Intel Xeon).", "r²SCAN relaxation and single point, in our DFT code, 3 runs (154 atoms): 274 to 491 s each on 8 vCPUs (AMD EPYC, Intel Xeon).", "HSE06 relaxation and single point, in our DFT code, 3 runs (154 atoms): 1,161 to 1,324 s each on 16 vCPUs (Intel Xeon).", "the whole cell's rough r²SCAN force constants, by finite differences, in our DFT code, 4 runs (154 atoms): 5,729 to 12,395 s each on 16 vCPUs (AMD EPYC, Intel Xeon).", "the whole cell's rough r²SCAN force constants, by finite differences, in our DFT code, 2 runs (154 atoms): 156 to 166 s each on one H100.", "single points in r²SCAN, HSE06, DD-PBE0, HISS, with the search for lower states, in our DFT code, 3 runs (154 atoms): 46 to 63 s each on one H100."]}